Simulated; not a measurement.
{"subject": "The ideal tensile strength of the Σ5 (210)[001] symmetric tilt boundary of Al (fcc), with Hg in place of Al", "series": ["Tensile strength of the Σ5 (210)[001] symmetric tilt boundary of Al (fcc) with guests, at 5.6 atoms per nm²", "Tensile strength of grain boundaries of Al (fcc) with Hg"], "method": "Plane-wave PAW DFT in VASP 6.6.1 (our patched build, which its runs name), at 0 K, without vibrations or spin–orbit coupling. A periodic bicrystal is stretched along its boundaries' normal, with its width held at the bulk's and no shear strain, and its atoms are relaxed at each step. The strength is the highest normal stress on that path. r²SCAN, PBEsol and RPBE each have a path of their own, on their own lattice and with their own random shaking. The cell is too small for a crack or a dislocation to start locally, so this is an ideal strength, far above a real one. The cell has 32 sites, is 4.0 Å across at its narrowest, and has two equivalent boundaries about 15 Å apart. Their starting form was proposed by a search on potentials, relaxed by DFT in our DFT code, and scaled to VASP's lattice. Strains count from that clean cell's height. Each boundary has one Hg atom for every 0.18 nm², started at the site that was lowest for it in a wider cell, though another may be lower at this coverage. Whether so much would gather there isn't tested. A large guest's path starts compressed, and that of a small one on a site may start stretched. The clean boundary is pulled in the same cell, which may be wider than its smallest repeat, and so weaker. The steps are of 3% strain, until the stress has fallen by a fifth, or for three steps after its highest. A bicrystal goes on past such a fall while it has slid more than it has opened, and for up to six steps after its highest while its stress is rising again. Two more, of 1.5% and 0.75%, then start from the highest point so far, and from any earlier peak that it fell a fifth from. Each step's start is shaken by 0.02 Å, and relaxed without symmetry, by an optimiser of ours, to 0.008 eV/Å, or until its stress is 30% under the highest. So a stress that is marked as not fully relaxed shows only where we stopped, and might have fallen to nothing. No test for saddles follows, and the highest point usually lies slightly past an instability. The datasets are Al and Hg, the cutoff is 450 eV, and the Gaussian smearing is 0.15 eV. The bicrystal's mesh is 12×10×2. Stresses are corrected for the basis's own (Pulay) stress, which was found from the bulk's energies, and is +0.0 GPa in r²SCAN. The k-points that are listed for the lattice's runs are counted before the crystal's symmetry reduced them. The paths have no spin.", "known_errors": "In our tests, other shaking and a finer k-mesh changed 15 strengths of six boundaries by a median 2%, but one by over 10% (Cu with Bi), and moved Cu's stresses before the peak by up to 9% of its strength, and Al's by about 5%. Merely rerunning an Ir boundary that rearranges changed its strength by up to 12%. Doubling the cell's narrow side lowered the strength of Mo's Σ5 (310) by 11%, and made the Σ3 (111) of Mo and W give way sooner too, but didn't change that of NiAl's Σ5 (310). A second code, our DFT code, with the unstretched cell's height and shear relaxed, gave seven r²SCAN strengths from 5% lower to 0.5% higher. ", "lab_check": "This sort passed its lab check, of the sign of a guest's effect in metals, but with no margin. By the median of two or three boundaries, r²SCAN had the right sign for 36 of 37 pairs of guest and metal that mechanical tests find embrittled, and for 4 of 6 that they find strengthened. Three of those six changes are within 2% of zero, and it wrongly has Th weaken Ir by about 30%. Two more pairs had too few values. Most of the measurements are loose, and the strengths' sizes are unchecked.", "the_clean_boundary": {"strain_percent_and_stress_GPa": {"r²SCAN": [[0.0], [6.0], [9.0, 8.4], [12.0, 9.5], [15.0, 10.3], [16.5, 10.7], [17.25, 10.8], [18.0, 6.5, "not fully relaxed"]], "PBEsol": [[0.0], [6.0], [9.0, 7.4], [12.0, 8.3], [15.0, 9.1], [18.0, 9.8], [21.0, 10.2], [24.0, 10.8], [27.0, 11.0], [27.75, 7.6, "not fully relaxed"], [28.5, 7.4, "not fully relaxed"], [30.0, 7.4, "not fully relaxed"]], "RPBE": [[0.0], [6.0], [9.0, 6.7], [12.0, 7.5], [15.0, 8.2], [18.0, 8.8], [21.0, 9.1], [22.5, 9.4], [23.25, 9.5], [24.0, 6.2, "not fully relaxed"]]}, "strength_GPa": {"r²SCAN": 10.8, "PBEsol": 11.0, "RPBE": 9.5}, "r²SCAN_at_the_highest_stress": {"mean_sideways_stress_GPa": 7.5, "shear_stress_on_the_plane_GPa": 0.0}, "r²SCAN_structures": {"most_stretched_bond": {"atoms": "Al–Al", "length_A": {"at_0_percent": 3.04, "at_the_highest_stress": 3.71}, "its_nearer_atom_from_a_boundary_A": 0.0}, "roomiest_hole": {"at_0_percent": {"radius_to_the_nearest_nucleus_A": 2.3, "that_atom's_first_distance_from_a_boundary_A": 0}, "at_the_highest_stress": {"radius_to_the_nearest_nucleus_A": 2.5, "that_atom's_first_distance_from_a_boundary_A": 1}, "at_18_percent_not_fully_relaxed": {"radius_to_the_nearest_nucleus_A": 3.2, "that_atom's_first_distance_from_a_boundary_A": 0}}, "largest_sideways_slip_between_neighbours_A": {"at_the_highest_stress": 0.2, "at_18_percent_not_fully_relaxed": 0.5}}}, "the_boundary_with_Hg": {"strain_percent_and_stress_GPa": {"r²SCAN": [[0.0, -3.3], [0.5], [6.0, 3.3], [9.0, 5.4], [10.5, 6.2], [11.25, 6.6], [12.0, 3.7, "not fully relaxed"], [15.0, 3.7, "not fully relaxed"], [18.0, 2.8, "not fully relaxed"]], "PBEsol": [[0.0, -2.1], [1.1], [6.0, 3.6], [9.0], [12.0, 7.0], [15.0, 7.8], [16.5, 8.2], [17.25, 8.3], [18.0, 5.0, "not fully relaxed"]], "RPBE": [[0.0], [6.0, 2.4], [9.0, 4.1], [12.0, 5.2], [12.75, 5.2], [13.5, 3.4, "not fully relaxed"], [15.0, 3.4, "not fully relaxed"]]}, "strength_GPa": {"r²SCAN": 6.6, "PBEsol": 8.3, "RPBE": 5.2}, "r²SCAN_at_the_highest_stress": {"mean_sideways_stress_GPa": 4.0, "shear_stress_on_the_plane_GPa": 0.0}, "r²SCAN_structures": {"most_stretched_bond": {"atoms": "Al–Al", "length_A": {"at_0_percent": 2.62, "at_the_highest_stress": 3.09}, "its_nearer_atom_from_a_boundary_A": 1.3}, "roomiest_hole": {"at_0_percent": {"radius_to_the_nearest_nucleus_A": 2.4, "that_atom's_first_distance_from_a_boundary_A": 0}, "at_the_highest_stress": {"radius_to_the_nearest_nucleus_A": 2.6, "that_atom's_first_distance_from_a_boundary_A": 1}, "at_18_percent_not_fully_relaxed": {"radius_to_the_nearest_nucleus_A": 2.8, "that_atom's_first_distance_from_a_boundary_A": 1}}, "largest_sideways_slip_between_neighbours_A": {"at_the_highest_stress": 0.1, "at_18_percent_not_fully_relaxed": 4.0}}}, "result": {"strength_GPa": {"r²SCAN": 6.6, "PBEsol": 8.3, "RPBE": 5.2}, "change_from_the_clean_boundary_percent": {"r²SCAN": -38.8, "PBEsol": -24.6, "RPBE": -45.5}, "agreement": "The methods span 37% of the highest strength. In r²SCAN, PBEsol and RPBE it's weaker than the clean boundary."}, "structure": {"about": "The bicrystal at its highest stress, relaxed in r²SCAN, in Cartesian Å. Its boundaries began near 0.5 and 0.0 of its height.", "cell": [[3.989, 0.0, 0.0], [-1.994, 4.459, 0.0], [0.0, 0.0, 32.841]], "atoms": ["Al 2.00 3.64 1.54", "Al 0.01 1.80 2.58", "Al 2.00 0.00 3.50", "Al 2.00 2.69 4.43", "Al 0.01 0.92 5.39", "Al 0.01 3.60 6.32", "Al 2.00 1.81 7.25", "Al 0.01 0.02 8.21", "Al 0.01 2.68 9.16", "Al 2.00 0.90 10.09", "Al 2.00 3.58 11.02", "Al 0.01 1.81 11.98", "Al 0.01 4.50 12.92", "Al 2.00 2.69 13.83", "Al 0.00 0.85 14.88", "Al 0.00 0.82 17.95", "Al 1.99 2.67 19.00", "Al 0.00 4.47 19.91", "Al 0.00 1.78 20.85", "Al 1.99 3.55 21.81", "Al 1.99 0.87 22.74", "Al 0.00 2.66 23.67", "Al 0.00 -0.01 24.62", "Al 1.99 1.79 25.58", "Al 0.00 3.57 26.51", "Al -0.01 0.89 27.44", "Al 1.99 2.66 28.40", "Al 1.99 -0.02 29.33", "Al 0.00 1.78 30.25", "Al 1.99 3.62 31.29", "Hg -0.02 3.41 16.41", "Hg 2.02 1.06 32.85"]}, "run_times": ["r²SCAN stresses of the perfect crystal, for its lattice, in VASP (1 atoms): 55 s on 16 vCPUs (AMD EPYC).", "PBEsol stresses of the perfect crystal, for its lattice, in VASP (1 atoms): 21 s on 16 vCPUs (AMD EPYC).", "RPBE stresses of the perfect crystal, for its lattice, in VASP (1 atoms): 25 s on 16 vCPUs (Intel Xeon).", "r²SCAN relaxation in VASP, 18 runs (32 atoms): 599 to 3,990 s each on 32 vCPUs (AMD EPYC, Intel Xeon).", "PBEsol relaxation in VASP, 22 runs (32 atoms): 300 to 2,606 s each on 32 vCPUs (AMD EPYC, Intel Xeon).", "RPBE relaxation in VASP, 19 runs (32 atoms): 335 to 1,920 s each on 32 vCPUs (AMD EPYC, Intel Xeon)."]}